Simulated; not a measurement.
{"material": "R-3m Bi₄Se₃(0001) on P2₁/c TaON(100)", "family": "metals on semiconductors and insulators", "design": {"substrate": "TaON", "film": "Bi4Se3", "fit": 1}, "method": "One abrupt interface between two stoichiometric slabs in vacuum, at 0 K, with the film strained to the substrate. Indices are on the axes of each space group's standard setting. Each crystal was relaxed beforehand in r²SCAN+rVV10 in VASP. The learned potential PET-MAD ranked its faces and endings, and with D3 chose the arrangement, and but for magnetic metals and some other magnets set the film's thinning and inner displacements and each slab's far face, which DFT holds as they are. r²SCAN+rVV10 in our DFT code (PAW, 480 eV, dipole correction) relaxed up to 6 Å on each side of the interface, and the same atoms of each slab alone, for up to three pairs of endings. The values are those of the pair with the highest work of separation less the cost of its two cuts, which is the potential's less what the bare slabs gain in DFT. Band edges are those of the unstrained bulk crystals in HSE06, plus any spin–orbit shift from r²SCAN in VASP, lined up by the atoms' potentials in each slab's middle, and followed to the interface along any field there.", "check_against_measurements": {"summary": "The barriers were compared with published measurements on 249 pairs, whatever face was measured and with a pair's two barriers related by its measured gap, and were 0.45 eV off for electrons and 0.53 for holes (root mean square), with the largest misses on wide gaps. Their differences between two substrates under one metal beat predicting none, though for electrons only narrowly without the gaps of over 5 eV, but those between two metals on one substrate didn't: they were 0.44 eV off against 0.38, though 70% of those measured at 0.2 eV or more had the right sign. The works were compared with those of 62 pairs, mostly from liquid drops on ceramics or glass and then raised by 28% (the median by which the solid metals' calculated surface energies exceed their liquids' measured surface tensions), and were 0.76 J/m² too high on average, most of all on nitrides, SiC and diamond, and their differences were worse than predicting none (1.04 against 0.54 J/m²). The dipole is unchecked. Where two metals' barriers were calculated to differ by 0.65 eV or more, the measured difference was typically a third of that, so a ranking of metals is the calculation's, and may not hold in real contacts. The 25 electron barriers that were calculated at 0.6 eV or less, with 1.5 eV or more for holes, were 0.5 eV too low on average. About a fifth of the library was added after this comparison: most of its magnets, ordered alloys and semimetals, every crystal of over 24 atoms, and those with Pr, Nd or a noble gas. Eleven electron barriers with those metals, seven of them Cr's, were then 0.77 eV off, or 0.43 without Cr on BN, which was 2.2 eV too low. Three more were stopped unfinished.", "properties": {"electron barrier": {"bar": "missed, with an error in a change of substrate of 0.63 eV, against a bar of 0.40 and 1.31 for predicting no change", "least_change_taken_as_resolved": "0.65 eV"}, "hole barrier": {"bar": "missed, with an error in a change of substrate of 0.80 eV, against a bar of 0.40 and 1.71 for predicting no change", "least_change_taken_as_resolved": "0.8 eV"}}, "failed": {"a barrier's change between two metals on one substrate": "an error of 0.44 eV, against a bar of 0.40 and 0.38 for predicting no change", "work of separation": "an error in a change of 1.04 J/m², against a bar of 0.45 and 0.54 for predicting no change"}}, "known_limit": "Against measurements of liquid metals on crystals with a gap, this method's works of separation did worse than predicting no change. They are those of ideal, clean faces, and can be many times the measured ones, above all on diamond, SiC and nitrides.", "warnings": ["Nothing tests how far the two crystals would react in time, or whether this interface could be grown. Other faces, endings or oxygen contents can give very different values."], "caution": "Some of these results are doubtful; see the notes after them.", "substrate": {"formula": "TaON", "space_group": "P2_1/c", "lattice_lengths_A": [4.957, 5.031, 5.174], "face": "(100)", "cells_in_the_ending": 1, "outer_planes_before_relaxing": "O₂, Ta₂ at 1.1 Å, N₂ at 1.9 Å, N₂ at 2.4 Å", "on_the_relaxed_bare_face": "each element's outermost atom lies at a depth of 0.0 Å for O, 1.1 Å for Ta and 1.7 Å for N", "hse06_gap_eV": 3.08, "r2scan_rvv10_gap_without_spin_orbit_coupling_eV": 2.31, "spin_orbit_coupling_included": true, "bare_ionisation_energy_eV": 7.83, "bare_electron_affinity_eV": 4.75}, "film": {"formula": "Bi4Se3", "space_group": "R-3m", "lattice_lengths_A": [4.275, 4.275, 40.73], "face": "(0001)", "cells_in_the_ending": 1, "outer_planes_before_relaxing": "Bi, Bi at 1.7 Å", "on_the_relaxed_bare_face": "each element's outermost atom lies at a depth of 0.0 Å for Bi and 4.3 Å for Se", "note": "The lattice lengths are the unstrained crystal's, and the bare levels the strained film's.", "bare_work_function_eV": 4.37}, "fit": "5 cells of Bi₄Se₃(0001) on 3 of TaON(100), with [10-10] along [011], in 78.1 Å² and 179 atoms; the film is strained by +1.7% and −3.0% in the plane and +1.4% along its normal", "values": {"electron_barrier_eV": 0.37, "hole_barrier_eV": 2.7, "work_of_separation_J_per_m2": 0.39, "shortest_distance_across_A": 2.85, "interface_dipole_eV": -0.76}, "standard_errors": {}, "definitions": {"electron_barrier_eV": "The substrate's conduction edge less the Fermi level.", "hole_barrier_eV": "The Fermi level less the substrate's valence edge.", "work_of_separation_J_per_m2": "The energy to part the interface into two relaxed slabs, with the film still strained.", "shortest_distance_across_A": "The shortest distance between an atom of the substrate and one of the film.", "interface_dipole_eV": "How far joining raises the film's levels against the substrate's, from where a common vacuum level puts them."}, "search": ["the learned potential PET-MAD, with D3's dispersion, relaxed 32 placings of 2 pairs of endings, and has a work of separation of 0.46 J/m² for this one", "TaON ends, before relaxing and in one cell of its face, in O₂, Ta₂ at 1.1 Å, N₂ at 1.9 Å, N₂ at 2.4 Å", "Bi₄Se₃ ends, before relaxing and in one cell of its face, in Bi, Bi at 1.7 Å"], "other_endings": ["in the same DFT with Bi₄Se₃ ending in Se, Bi at 1.5 Å, which ranks 0.15 J/m² behind: electron barrier 0.28 eV, hole barrier 2.80 eV, dipole −0.08 eV and work of separation 0.25 J/m², with a bare work function of 4.95 eV for Bi₄Se₃ and Bi–O nearest across (its joined cell's furthest atom, of Bi, moved 1.24 Å; less sure, for a field in a slab, a rearranged joined cell and the start of a reaction or of mixing)"], "bonding": "shortest distance across 2.85 Å (Bi–O, the film's atom first); contacts within 1.17 times their covalent radii and 0.7 Å of both atoms' shortest: Bi–Ta 2.6 per nm² at 3.63–3.67 Å", "structure": {"cell_A": [[5.031, 5.174, 0.0], [-10.063, 5.174, 0.0], [0.0, 0.0, 46.08]], "symbols": "O O Ta Ta N N N N Ta Ta O O O O Ta Ta N N N N Ta Ta O O O O Ta Ta N N N N Ta Ta O O O O Ta Ta N N N N Ta Ta O O O O Ta Ta N N N N Ta Ta O O O O Ta Ta N N N N Ta Ta O O O O Ta Ta N N N N Ta Ta O O O O Ta Ta N N N N Ta Ta O O O O Ta Ta N N N N Ta Ta O O O O Ta Ta N N N N Ta Ta O O O O Ta Ta N N N N Ta Ta O O O O Ta Ta N N N N Ta Ta O O Se Bi Se Bi Se Bi Bi Se Bi Se Bi Se Bi Bi Se Bi Se Bi Se Bi Bi Se Bi Se Bi Se Bi Bi Se Bi Se Bi Se Bi Bi", "substrate_atoms": 144, "positions_from_the_learned_potential_A": [[-3.86, 5.38, 6.81], [-3.68, 7.97, 6.81], [-4.67, 9.16, 7.96], [-2.87, 6.58, 7.96], [-1.26, 5.35, 8.55], [-1.25, 7.93, 8.55], [-3.74, 5.23, 9.3], [-3.81, 7.82, 9.3], [-0.28, 6.57, 9.92], [-7.27, 3.99, 9.91], [-5.91, 4.88, 11.04], [-1.64, 7.46, 11.04], [-4.17, 6.55, 11.69], [-3.37, 9.13, 11.69], [-4.81, 10.0, 12.8], [-2.74, 7.42, 12.8], [-1.29, 6.17, 13.53], [-6.26, 3.58, 13.53], [-3.74, 6.06, 14.09], [-3.81, 8.65, 14.09], [-0.22, 7.4, 14.82], [-7.32, 4.81, 14.82], [-0.86, 5.67, 15.94], [-1.65, 8.26, 15.94], [-4.17, 7.38, 16.56], [-8.41, 4.8, 16.56], [-4.81, 5.65, 17.69], [-2.74, 8.24, 17.69], [-1.29, 6.99, 18.42], [-6.26, 4.41, 18.42], [-3.74, 6.88, 18.98], [-3.81, 9.47, 18.98], [-5.26, 3.05, 19.71], [-2.29, 5.64, 19.71], [-0.85, 6.51, 20.82], [-6.69, 3.92, 20.83], [-4.15, 8.18, 21.48], [-3.39, 5.6, 21.48], [-4.76, 6.49, 22.59], [-2.79, 9.07, 22.59], [-1.3, 7.82, 23.21], [-1.22, 5.23, 23.22], [-3.77, 7.71, 23.98], [-8.82, 5.13, 23.97], [-5.37, 3.89, 24.53], [-2.17, 6.46, 24.53], [-1.14, 7.65, 25.69], [-6.39, 5.06, 25.72], [-8.89, 5.38, 6.81], [1.35, 2.8, 6.81], [0.36, 3.99, 7.96], [-7.91, 6.58, 7.96], [-6.3, 5.35, 8.55], [-6.28, 7.93, 8.55], [-8.77, 5.23, 9.3], [1.22, 2.64, 9.3], [-5.31, 6.57, 9.92], [2.79, 3.99, 9.91], [4.15, 4.88, 11.04], [-6.67, 7.46, 11.04], [0.86, 1.37, 11.69], [1.66, 3.96, 11.69], [0.22, 4.83, 12.8], [-7.77, 7.42, 12.8], [-6.32, 6.17, 13.53], [-6.26, 8.76, 13.53], [-8.77, 6.06, 14.09], [1.23, 3.47, 14.09], [-5.26, 7.4, 14.82], [2.74, 4.81, 14.82], [-5.9, 5.67, 15.94], [-6.68, 8.26, 15.94], [0.86, 2.21, 16.56], [1.65, 4.8, 16.56], [0.22, 0.48, 17.69], [2.29, 3.06, 17.69], [-6.32, 6.99, 18.42], [3.81, 4.41, 18.42], [1.29, 1.71, 18.98], [1.23, 4.3, 18.98], [-5.26, 8.22, 19.71], [-7.32, 5.64, 19.71], [-5.88, 6.51, 20.83], [3.37, 3.92, 20.83], [0.88, 3.01, 21.48], [-8.42, 5.6, 21.48], [0.28, 1.31, 22.59], [2.25, 3.9, 22.59], [-6.32, 7.82, 23.22], [-6.25, 5.23, 23.22], [1.27, 2.54, 23.96], [1.25, 5.14, 23.96], [-5.38, 9.06, 24.55], [-7.21, 6.47, 24.54], [-6.21, 7.66, 25.73], [3.62, 5.05, 25.7], [1.17, 5.38, 6.81], [-3.68, 2.8, 6.81], [-4.67, 3.99, 7.96], [2.16, 6.58, 7.96], [3.77, 5.35, 8.55], [-1.25, 2.76, 8.55], [1.29, 5.23, 9.3], [-3.81, 2.64, 9.3], [-0.28, 1.4, 9.92], [-2.24, 3.99, 9.91], [-0.88, 4.88, 11.04], [-1.64, 2.29, 11.04], [0.86, 6.55, 11.69], [-3.37, 3.96, 11.69], [-4.81, 4.83, 12.8], [-2.74, 2.24, 12.8], [-1.29, 1.0, 13.53], [-1.23, 3.58, 13.53], [1.29, 6.06, 14.09], [-3.81, 3.47, 14.09], [-0.22, 2.23, 14.82], [-2.29, 4.81, 14.82], [-0.86, 0.5, 15.94], [-1.65, 3.08, 15.94], [-4.17, 2.21, 16.56], [-3.38, 4.8, 16.56], [0.22, 5.65, 17.69], [-2.74, 3.06, 17.69], [-1.29, 1.82, 18.42], [-1.23, 4.41, 18.42], [1.29, 6.88, 18.98], [-3.81, 4.3, 18.98], [-0.22, 3.05, 19.71], [2.74, 5.64, 19.71], [-0.85, 1.34, 20.83], [-1.66, 3.92, 20.83], [-4.15, 3.01, 21.48], [1.64, 5.6, 21.48], [0.27, 6.49, 22.59], [-2.78, 3.89, 22.59], [-1.29, 2.65, 23.22], [3.81, 5.23, 23.22], [-3.76, 2.55, 23.97], [-3.78, 5.13, 23.97], [-0.33, 3.9, 24.56], [-2.17, 1.3, 24.53], [-1.11, 2.46, 25.71], [-1.38, 5.06, 25.71], [-9.39, 5.43, 39.27], [-7.05, 4.71, 37.79], [-4.7, 3.98, 35.88], [-1.35, 7.39, 34.05], [-7.06, 4.6, 32.53], [-4.7, 3.9, 30.03], [-9.41, 5.09, 27.98], [-1.34, 7.5, 39.27], [1.0, 6.78, 37.79], [-1.68, 0.87, 35.88], [1.67, 4.28, 34.05], [0.99, 6.65, 32.54], [3.25, 5.85, 29.57], [-1.35, 7.25, 28.37], [-5.36, 6.46, 39.27], [-3.02, 5.75, 37.79], [-0.68, 5.01, 35.88], [-2.36, 3.25, 34.05], [-3.03, 5.63, 32.54], [-0.68, 4.68, 29.8], [-5.24, 6.16, 28.08], [1.68, 4.39, 39.27], [-6.04, 8.85, 37.79], [-3.7, 8.12, 35.88], [-5.38, 6.35, 34.05], [-6.06, 8.73, 32.53], [-3.78, 8.05, 29.95], [1.56, 4.07, 27.86], [-2.35, 3.36, 39.27], [-0.01, 2.65, 37.79], [-7.72, 7.08, 35.88], [-9.4, 5.32, 34.05], [-0.02, 2.52, 32.52], [-7.7, 6.93, 29.61], [-2.54, 3.15, 28.01]], "relaxed_positions_A": [[-3.86, 5.38, 6.81], [-3.68, 7.97, 6.81], [-4.67, 9.16, 7.96], [-2.87, 6.58, 7.96], [-1.26, 5.35, 8.55], [-1.25, 7.93, 8.55], [-3.74, 5.23, 9.3], [-3.81, 7.82, 9.3], [-0.28, 6.57, 9.92], [-7.27, 3.99, 9.91], [-5.91, 4.88, 11.04], [-1.64, 7.46, 11.04], [-4.17, 6.55, 11.69], [-3.37, 9.13, 11.69], [-4.81, 10.0, 12.8], [-2.74, 7.42, 12.8], [-1.29, 6.17, 13.53], [-6.26, 3.58, 13.53], [-3.74, 6.06, 14.09], [-3.81, 8.65, 14.09], [-0.22, 7.4, 14.82], [-7.32, 4.81, 14.82], [-0.86, 5.67, 15.94], [-1.65, 8.26, 15.94], [-4.17, 7.38, 16.56], [-8.41, 4.8, 16.56], [-4.81, 5.65, 17.69], [-2.74, 8.24, 17.69], [-1.29, 6.99, 18.42], [-6.26, 4.41, 18.42], [-3.74, 6.88, 18.98], [-3.81, 9.47, 18.98], [-5.26, 3.05, 19.71], [-2.29, 5.64, 19.71], [-0.85, 6.49, 20.82], [-6.69, 3.91, 20.82], [-4.15, 8.2, 21.47], [-3.38, 5.61, 21.47], [-4.76, 6.49, 22.59], [-2.78, 9.08, 22.59], [-1.29, 7.83, 23.19], [-1.22, 5.24, 23.21], [-3.74, 7.73, 23.96], [-8.83, 5.15, 23.95], [-5.37, 3.93, 24.52], [-2.16, 6.51, 24.53], [-1.05, 7.61, 25.65], [-6.44, 5.02, 25.68], [-8.89, 5.38, 6.81], [1.35, 2.8, 6.81], [0.36, 3.99, 7.96], [-7.91, 6.58, 7.96], [-6.3, 5.35, 8.55], [-6.28, 7.93, 8.55], [-8.77, 5.23, 9.3], [1.22, 2.64, 9.3], [-5.31, 6.57, 9.92], [2.79, 3.99, 9.91], [4.15, 4.88, 11.04], [-6.67, 7.46, 11.04], [0.86, 1.37, 11.69], [1.66, 3.96, 11.69], [0.22, 4.83, 12.8], [-7.77, 7.42, 12.8], [-6.32, 6.17, 13.53], [-6.26, 8.76, 13.53], [-8.77, 6.06, 14.09], [1.23, 3.47, 14.09], [-5.26, 7.4, 14.82], [2.74, 4.81, 14.82], [-5.9, 5.67, 15.94], [-6.68, 8.26, 15.94], [0.86, 2.21, 16.56], [1.65, 4.8, 16.56], [0.22, 0.48, 17.69], [2.29, 3.06, 17.69], [-6.32, 6.99, 18.42], [3.81, 4.41, 18.42], [1.29, 1.71, 18.98], [1.23, 4.3, 18.98], [-5.26, 8.22, 19.71], [-7.32, 5.64, 19.71], [-5.89, 6.5, 20.82], [3.38, 3.91, 20.83], [0.88, 3.02, 21.46], [-8.42, 5.61, 21.46], [0.27, 1.32, 22.59], [2.26, 3.9, 22.59], [-6.3, 7.83, 23.22], [-6.26, 5.24, 23.19], [1.3, 2.56, 23.94], [1.24, 5.15, 23.94], [-5.38, 9.11, 24.58], [-7.2, 6.51, 24.55], [-6.18, 7.63, 25.72], [3.56, 5.03, 25.67], [1.17, 5.38, 6.81], [-3.68, 2.8, 6.81], [-4.67, 3.99, 7.96], [2.16, 6.58, 7.96], [3.77, 5.35, 8.55], [-1.25, 2.76, 8.55], [1.29, 5.23, 9.3], [-3.81, 2.64, 9.3], [-0.28, 1.4, 9.92], [-2.24, 3.99, 9.91], [-0.88, 4.88, 11.04], [-1.64, 2.29, 11.04], [0.86, 6.55, 11.69], [-3.37, 3.96, 11.69], [-4.81, 4.83, 12.8], [-2.74, 2.24, 12.8], [-1.29, 1.0, 13.53], [-1.23, 3.58, 13.53], [1.29, 6.06, 14.09], [-3.81, 3.47, 14.09], [-0.22, 2.23, 14.82], [-2.29, 4.81, 14.82], [-0.86, 0.5, 15.94], [-1.65, 3.08, 15.94], [-4.17, 2.21, 16.56], [-3.38, 4.8, 16.56], [0.22, 5.65, 17.69], [-2.74, 3.06, 17.69], [-1.29, 1.82, 18.42], [-1.23, 4.41, 18.42], [1.29, 6.88, 18.98], [-3.81, 4.3, 18.98], [-0.22, 3.05, 19.71], [2.74, 5.64, 19.71], [-0.86, 1.33, 20.82], [-1.66, 3.91, 20.82], [-4.15, 3.03, 21.46], [1.64, 5.61, 21.46], [0.27, 6.49, 22.58], [-2.77, 3.9, 22.58], [-1.27, 2.66, 23.21], [3.81, 5.24, 23.21], [-3.74, 2.56, 23.94], [-3.79, 5.15, 23.95], [-0.33, 3.93, 24.58], [-2.16, 1.35, 24.53], [-1.06, 2.43, 25.69], [-1.43, 5.04, 25.69], [-9.44, 5.41, 39.26], [-7.1, 4.69, 37.78], [-4.75, 3.96, 35.87], [-1.4, 7.36, 34.04], [-7.12, 4.6, 32.51], [-4.78, 3.76, 30.13], [-9.42, 4.91, 27.93], [-1.39, 7.47, 39.26], [0.95, 6.76, 37.78], [-1.73, 0.85, 35.87], [1.62, 4.26, 34.04], [0.95, 6.62, 32.51], [3.22, 5.73, 29.48], [-1.47, 7.19, 28.43], [-5.41, 6.44, 39.26], [-3.07, 5.73, 37.78], [-0.72, 4.99, 35.87], [-2.4, 3.22, 34.04], [-3.08, 5.61, 32.51], [-0.73, 4.63, 29.81], [-5.27, 6.08, 28.23], [1.63, 4.37, 39.26], [-6.09, 8.83, 37.78], [-3.74, 8.1, 35.87], [-5.42, 6.33, 34.04], [-6.13, 8.72, 32.51], [-3.85, 7.98, 30.06], [1.44, 4.02, 27.79], [-2.39, 3.34, 39.26], [-0.05, 2.62, 37.78], [-7.77, 7.06, 35.87], [-9.45, 5.29, 34.04], [-0.07, 2.48, 32.5], [-7.84, 6.86, 29.55], [-2.65, 3.1, 28.1]], "largest_force_eV_per_A": 0.052}, "notes_on_the_results": {"warnings": ["Bi₄Se₃ has few states at its Fermi level, which its faces, strain or doping can therefore move, and it's calculated without spin–orbit coupling."]}, "run_times": ["structure search with the learned potential PET-MAD and D3 (179 atoms): 473 s on 16 vCPUs (AMD EPYC).", "r²SCAN+rVV10 potentials and edges of a bulk crystal in our DFT code (12 atoms): 6 s on 16 vCPUs (AMD EPYC).", "HSE06 band edges of a bulk crystal in our DFT code (12 atoms): 8 s on 16 vCPUs (AMD EPYC).", "r²SCAN+rVV10 relaxation of a slab in our DFT code, 5 runs (35 to 179 atoms): 20 to 269 s each on 16 vCPUs (AMD EPYC).", "r²SCAN+rVV10 single point of a slab in our DFT code, 3 runs (144 to 179 atoms): 110 to 523 s each on 60 vCPUs (Intel Xeon).", "r²SCAN+rVV10 single point of a slab in our DFT code, 2 runs (35 atoms): 51 to 63 s each on 16 vCPUs (Intel Xeon)."]}